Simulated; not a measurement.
{"material": "Fd-3m Ti₂C(100) on Fm-3m GeTe(100)", "family": "metals on semiconductors and insulators", "design": {"substrate": "GeTe Fm-3m", "film": "Ti2C", "fit": 1}, "method": "One abrupt interface between two stoichiometric slabs in vacuum, at 0 K, with the film strained to the substrate. Indices are on the axes of each space group's standard setting. Each crystal was relaxed beforehand in r²SCAN+rVV10 in VASP. The learned potential PET-MAD ranked its faces and endings, and with D3 chose the arrangement, and but for magnetic metals and some other magnets set the film's thinning and inner displacements and each slab's far face, which DFT holds as they are. r²SCAN+rVV10 in our DFT code (PAW, 480 eV, dipole correction) relaxed up to 6 Å on each side of the interface, and the same atoms of each slab alone, for up to three pairs of endings. The values are those of the pair with the highest work of separation less the cost of its two cuts, which is the potential's less what the bare slabs gain in DFT. Band edges are those of the unstrained bulk crystals in HSE06, plus any spin–orbit shift from r²SCAN in VASP, lined up by the atoms' potentials in each slab's middle, and followed to the interface along any field there.", "check_against_measurements": {"summary": "The barriers were compared with published measurements on 249 pairs, whatever face was measured and with a pair's two barriers related by its measured gap, and were 0.45 eV off for electrons and 0.53 for holes (root mean square), with the largest misses on wide gaps. Their differences between two substrates under one metal beat predicting none, though for electrons only narrowly without the gaps of over 5 eV, but those between two metals on one substrate didn't: they were 0.44 eV off against 0.38, though 70% of those measured at 0.2 eV or more had the right sign. The works were compared with those of 62 pairs, mostly from liquid drops on ceramics or glass and then raised by 28% (the median by which the solid metals' calculated surface energies exceed their liquids' measured surface tensions), and were 0.76 J/m² too high on average, most of all on nitrides, SiC and diamond, and their differences were worse than predicting none (1.04 against 0.54 J/m²). The dipole is unchecked. Where two metals' barriers were calculated to differ by 0.65 eV or more, the measured difference was typically a third of that, so a ranking of metals is the calculation's, and may not hold in real contacts. The 25 electron barriers that were calculated at 0.6 eV or less, with 1.5 eV or more for holes, were 0.5 eV too low on average. About a fifth of the library was added after this comparison: most of its magnets, ordered alloys and semimetals, every crystal of over 24 atoms, and those with Pr, Nd or a noble gas. Eleven electron barriers with those metals, seven of them Cr's, were then 0.77 eV off, or 0.43 without Cr on BN, which was 2.2 eV too low. Three more were stopped unfinished.", "properties": {"electron barrier": {"bar": "missed, with an error in a change of substrate of 0.63 eV, against a bar of 0.40 and 1.31 for predicting no change", "least_change_taken_as_resolved": "0.65 eV"}, "hole barrier": {"bar": "missed, with an error in a change of substrate of 0.80 eV, against a bar of 0.40 and 1.71 for predicting no change", "least_change_taken_as_resolved": "0.8 eV"}}, "failed": {"a barrier's change between two metals on one substrate": "an error of 0.44 eV, against a bar of 0.40 and 0.38 for predicting no change", "work of separation": "an error in a change of 1.04 J/m², against a bar of 0.45 and 0.54 for predicting no change"}}, "known_limit": "Against measurements of liquid metals on crystals with a gap, this method's works of separation did worse than predicting no change. They are those of ideal, clean faces, and can be many times the measured ones, above all on diamond, SiC and nitrides. Our DFT code often warns that a k-mesh, which is shifted off Γ, lacks the crystal's symmetry. For 107 bulk crystals with that warning, the HSE06 gaps were within 0.1 eV of VASP's. Its effect on the slabs is untested.", "warnings": ["Spin–orbit coupling may close or invert GeTe's gap, which these edges don't allow for, so they may be out by a few tenths of an eV.", "Nothing tests how far the two crystals would react in time, or whether this interface could be grown. Other faces, endings or oxygen contents can give very different values."], "caution": "Some of these results are doubtful; see the notes after them.", "substrate": {"formula": "GeTe", "space_group": "Fm-3m", "lattice_lengths_A": [5.945, 5.945, 5.945], "face": "(100)", "cells_in_the_ending": 1, "outer_planes_before_relaxing": "GeTe, GeTe at 3.0 Å", "on_the_relaxed_bare_face": "each element's outermost atom lies at a depth of 0.0 Å for Te and 0.2 Å for Ge", "hse06_gap_eV": 0.28, "r2scan_rvv10_gap_without_spin_orbit_coupling_eV": 0.12, "spin_orbit_coupling_included": true, "bare_ionisation_energy_eV": 4.3, "bare_electron_affinity_eV": 4.02}, "film": {"formula": "Ti2C", "space_group": "Fd-3m", "lattice_lengths_A": [8.612, 8.612, 8.612], "face": "(100)", "cells_in_the_ending": 1, "outer_planes_before_relaxing": "Ti₄C₂, Ti₄C₂ at 2.2 Å", "on_the_relaxed_bare_face": "each element's outermost atom lies at a depth of 0.0 Å for C and 0.2 Å for Ti", "note": "The lattice lengths are the unstrained crystal's, and the bare levels the strained film's.", "bare_work_function_eV": 3.99}, "fit": "1 cell of Ti₂C(100) on 2 of GeTe(100), with [01-1] along [001], in 35.3 Å² and 68 atoms; the film is strained by −2.4% and −2.4% in the plane and +2.5% along its normal", "values": {"electron_barrier_eV": 0.28, "hole_barrier_eV": -0.0, "work_of_separation_J_per_m2": 2.02, "shortest_distance_across_A": 2.06, "interface_dipole_eV": -0.31}, "standard_errors": {"electron_barrier_eV": 0.2, "hole_barrier_eV": 0.2, "interface_dipole_eV": 0.2}, "definitions": {"electron_barrier_eV": "The substrate's conduction edge less the Fermi level.", "hole_barrier_eV": "The Fermi level less the substrate's valence edge.", "work_of_separation_J_per_m2": "The energy to part the interface into two relaxed slabs, with the film still strained.", "shortest_distance_across_A": "The shortest distance between an atom of the substrate and one of the film.", "interface_dipole_eV": "How far joining raises the film's levels against the substrate's, from where a common vacuum level puts them.", "standard_errors": "Rough allowances for tied endings, a field in a slab, charge in r²SCAN's bands or a semimetal's gap on the k-mesh. They aren't statistical, and leave out the method's own error."}, "search": ["the learned potential PET-MAD, with D3's dispersion, relaxed 32 placings, and has a work of separation of 2.31 J/m² for this one", "GeTe ends, before relaxing and in one cell of its face, in GeTe, GeTe at 3.0 Å", "Ti₂C ends, before relaxing and in one cell of its face, in Ti₄C₂, Ti₄C₂ at 2.2 Å"], "other_endings": [], "bonding": "shortest distance across 2.06 Å (C–Ge, the film's atom first); contacts within 1.17 times their covalent radii and 0.7 Å of both atoms' shortest: C–Ge 2.8 per nm² at 2.06 Å, Ti–Ge 11.3 per nm² at 2.59–3.01 Å, Ti–Te 17.0 per nm² at 2.85–3.13 Å", "structure": {"cell_A": [[4.204, 4.204, 0.0], [-4.204, 4.204, 0.0], [0.0, 0.0, 48.0]], "symbols": "Ge Te Ge Te Ge Te Ge Te Ge Te Ge Te Ge Te Ge Te Ge Te Ge Te Ge Te Ge Te Ge Te Ge Te Ge Te Ge Te Ti Ti C C Ti Ti Ti Ti C C Ti Ti Ti Ti C C Ti Ti Ti Ti C C Ti Ti Ti Ti C C Ti Ti Ti Ti C C Ti Ti", "substrate_atoms": 32, "positions_from_the_learned_potential_A": [[2.1, 2.27, 6.95], [0.0, 8.29, 6.78], [-0.0, 0.09, 9.61], [-2.1, 6.2, 9.73], [2.1, 2.1, 12.76], [0.0, 0.0, 12.76], [0.0, 0.0, 15.73], [2.1, 2.1, 15.73], [2.1, 2.1, 18.7], [0.0, 0.0, 18.7], [0.0, 0.0, 21.67], [2.1, 2.1, 21.67], [2.12, 2.36, 24.55], [4.17, 4.21, 24.55], [-3.21, 3.47, 28.12], [-1.84, 6.22, 27.51], [-2.1, 2.27, 6.95], [0.0, 4.08, 6.78], [-0.0, 4.3, 9.61], [2.1, 6.2, 9.73], [2.1, 6.31, 12.76], [0.0, 4.2, 12.76], [-0.0, 4.2, 15.73], [2.1, 6.31, 15.73], [2.1, 6.31, 18.7], [-0.0, 4.2, 18.7], [-0.0, 4.2, 21.67], [2.1, 6.31, 21.67], [-1.85, 2.11, 24.49], [-0.02, 4.14, 24.63], [0.67, 3.65, 28.45], [-1.2, 1.39, 28.26], [0.88, 3.35, 41.05], [-1.14, 1.34, 41.06], [-1.18, 3.39, 41.22], [0.92, 1.3, 41.22], [-3.24, 3.44, 41.04], [-1.22, 5.46, 41.03], [0.93, 1.28, 39.0], [-1.19, 3.41, 39.0], [-1.18, 5.49, 38.95], [-3.28, 3.4, 38.95], [0.9, 5.52, 38.9], [3.04, 3.37, 38.9], [-3.3, 3.37, 36.85], [-1.15, 5.52, 36.85], [3.02, 3.4, 36.77], [0.93, 5.49, 36.78], [0.94, 3.42, 36.68], [-1.2, 1.27, 36.68], [0.94, 5.48, 34.66], [3.0, 3.42, 34.66], [-1.18, 1.29, 34.57], [0.92, 3.39, 34.58], [0.9, 1.32, 34.49], [-1.16, 3.37, 34.5], [0.91, 3.38, 32.48], [-1.16, 1.31, 32.46], [-1.18, 3.4, 32.4], [0.92, 1.31, 32.36], [-3.27, 3.44, 32.3], [-1.21, 5.49, 32.39], [1.03, 1.29, 30.22], [-1.2, 3.46, 30.32], [-1.11, 5.51, 30.32], [-3.27, 3.41, 30.15], [0.92, 5.52, 30.23], [3.08, 3.31, 30.06]], "relaxed_positions_A": [[2.1, 2.27, 6.95], [0.0, 8.29, 6.78], [-0.0, 0.09, 9.61], [-2.1, 6.2, 9.73], [2.1, 2.1, 12.76], [0.0, 0.0, 12.76], [0.0, 0.0, 15.73], [2.1, 2.1, 15.73], [2.1, 2.1, 18.7], [0.0, 0.0, 18.7], [0.0, 0.0, 21.67], [2.1, 2.1, 21.67], [2.13, 2.39, 24.53], [4.23, 4.22, 24.55], [-3.23, 3.5, 28.09], [-1.8, 6.19, 27.5], [-2.1, 2.27, 6.95], [0.0, 4.08, 6.78], [-0.0, 4.3, 9.61], [2.1, 6.2, 9.73], [2.1, 6.31, 12.76], [0.0, 4.2, 12.76], [0.0, 4.2, 15.73], [2.1, 6.31, 15.73], [2.1, 6.31, 18.7], [0.0, 4.2, 18.7], [0.0, 4.2, 21.67], [2.1, 6.31, 21.67], [-2.07, 2.34, 24.46], [-0.01, 4.21, 24.61], [0.68, 3.64, 28.4], [-1.18, 1.39, 28.24], [0.88, 3.33, 41.11], [-1.13, 1.31, 41.12], [-1.17, 3.37, 41.28], [0.92, 1.27, 41.28], [-3.24, 3.41, 41.09], [-1.22, 5.44, 41.09], [0.94, 1.26, 39.06], [-1.19, 3.39, 39.06], [-1.18, 5.47, 39.01], [-3.27, 3.38, 39.01], [0.9, 5.5, 38.96], [3.05, 3.35, 38.96], [-3.3, 3.35, 36.91], [-1.15, 5.5, 36.91], [3.03, 3.37, 36.83], [0.93, 5.47, 36.83], [0.95, 3.39, 36.74], [-1.2, 1.25, 36.74], [0.95, 5.45, 34.71], [3.0, 3.4, 34.71], [-1.17, 1.27, 34.62], [0.92, 3.37, 34.63], [0.9, 1.29, 34.52], [-1.16, 3.35, 34.53], [0.91, 3.36, 32.51], [-1.16, 1.29, 32.5], [-1.18, 3.37, 32.41], [0.92, 1.28, 32.37], [-3.26, 3.41, 32.3], [-1.21, 5.45, 32.41], [1.04, 1.28, 30.23], [-1.17, 3.43, 30.31], [-1.09, 5.5, 30.37], [-3.26, 3.4, 30.15], [0.95, 5.5, 30.18], [3.07, 3.31, 30.04]], "largest_force_eV_per_A": 0.021}, "notes_on_the_results": {"warnings": ["The Fermi level has reached r²SCAN's own valence band, whose carriers hold it back, so the barriers are less sure. The edges are read just behind the relaxed atoms.", "A negative barrier's size isn't reliable, since the edges were corrected after the charge had settled, and the k-mesh misses the band's extremum. It means that there is little or no barrier, and that the other is about the gap.", "The joined cell has rearranged, moving an atom of Te in GeTe by 1.3 Å, and another search could end elsewhere."]}, "run_times": ["structure search with the learned potential PET-MAD and D3 (68 atoms): 125 s on 16 vCPUs (Intel Xeon).", "r²SCAN+rVV10 potentials and edges of a bulk crystal in our DFT code (2 atoms): 3 s on 16 vCPUs (AMD EPYC).", "HSE06 band edges of a bulk crystal in our DFT code (2 atoms): 5 s on 16 vCPUs (AMD EPYC).", "r²SCAN+rVV10 relaxation of a slab in our DFT code, 3 runs (32 to 68 atoms): 97 to 279 s each on 16 vCPUs (Intel Xeon).", "r²SCAN+rVV10 single point of a slab in our DFT code, 3 runs (32 to 68 atoms): 56 to 218 s each on 16 vCPUs (Intel Xeon)."]}